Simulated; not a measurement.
{"reaction": "InCl3 + AlI3 → InCl2I + AlClI2", "what": "Exchange of ligands in the gas: Cl on In changes places with I on the Al of AlI3.", "about": "One reaction of two uncharged molecules in the gas. The first is a precursor for atomic layer or chemical vapour deposition, a fragment of one or the product of its earlier exchanges, and the other a co-reactant, etchant, by-product or radical that it may meet. Such reactions run where doses overlap, and are only analogues of those on a surface. The reaction was listed by rule, so the same pair may react faster in another way, and its molecules may never have been made. Each is taken as a monomer, though some, such as BH3 and many of Al's, dimerise. Formulas show which atoms are joined, and no multiple bonds.", "method": {"program": "PySCF 2.15.1, in Gaussian basis sets with density fitting. Elements beyond Kr have scalar-relativistic core potentials, and lighter ones no relativity.", "search": "The learned potential OrbMol-v2 searched each molecule's shapes, conformers and spins. It sought the path from random guesses with the bonds half made, and by drawing the free molecules together, and followed each saddle down on both sides. Isomers of one complex are taken to interconvert freely.", "structures": "The lowest few forms of each molecule and the lowest path's saddles were relaxed in ωB97X-D3(BJ), in def2-TZVP with def2-SVP on C and H. So were that path's intermediates, and the reactants' complex and the deepest one where the potential binds them by over 34 kJ/mol, in one whole spin. That functional also gave the harmonic vibrations (by finite differences), the dipoles, the Mayer bond orders and the Hirshfeld charges, whose free atoms are spherical, spin-restricted Hartree–Fock ones.", "energies": "Single points on those structures in def2-TZVPD, with no counterpoise correction. ωB97M-V is the main method, and each molecule has the spin that is lowest in it. Open shells are unrestricted, and so is a singlet saddle, pair's complex or molecule with a partly filled d shell, where ωB97X-D3(BJ) finds that lower. Those states were tested for stability only in that functional, from which the others start. The d⁰ molecules of Cr, Ru and Os were tested too, unless a doubt says otherwise, but are taken as open shells only where all four functionals prefer that by 8 kJ/mol or more, since exact exchange favours it. Other singlet molecules are restricted and untested. r²SCAN has no exact exchange, and usually puts barriers too low. Spin–orbit coupling is left out, but for the levels of free O, OH and halogen atoms, which are from separate first-order PBE0 runs in our DFT code.", "CCSD(T)": "On restricted Hartree–Fock orbitals with a frozen core, in def2-TZVPP, plus MP2's change on going to def2-QZVPP. It isn't extrapolated to a complete basis. Transition metals' outer s and p shells, and the d shells of Ga to Br and In to I, are correlated in these valence bases with no counterpoise correction, which overbinds their saddles and complexes (by up to 26 kJ/mol, or 39%, in a few tests in MP2).", "thermal_terms": "Ideal gases at 1 bar, of rigid rotors with unscaled harmonic vibrations, each in one conformer. The entropy of modes under about 100 cm⁻¹ is damped by Grimme's formula. All the methods share these terms.", "rates": "Transition-state theory from the free reactants over each saddle, with Eckart's tunnelling. That is in series with their meeting, as hard spheres 5 Å across, and with the products' parting, by detailed balance with such a meeting (or for a single product, with its falling apart at kT/h). They're forward rates, in the limit of high pressure, with any complex in a steady state. An error of 10 kJ/mol changes one eightfold at 300 °C. The shared entropies' error can be tenfold too, and isn't in the spread."}, "known_errors": ["Against measurements on small molecules, ωB97M-V missed three of our five marks. Its reaction enthalpies are off by 7 kJ/mol on average (8%) in 27 cases with no transition metal, which passed, and by 20 (24%) in 14 with one, which missed. Its 16 rates of abstraction are off threefold on average, which passed. Its 12 other rates are off twentyfold, and their changes between like cases by 106%, which missed. The worst are its only two of transition metals: Ti(NMe2)4 with NH3 is ten million times too slow, for no known reason, and Fe(CO)4 with H2, which changes spin, 20,000 times too fast. Its 20 activation energies are off by 7 kJ/mol (42%), which missed. In that order CCSD(T), which lacks that Ti case, is off by 6%, 16%, elevenfold, eightfold and 21%. Four more cases have no calculated rate. Nearly all the rates are of silanes and germanes, and none is of Mo, W, Ru, Rh or Ir, nor of an exchange between centres, a silylation, an addition to an oxo or a transfer of O.", "In 47 random cases with a rate, most of them small, a separate search from other random starts gave one over ten times higher in 1 (2%), by 300,000 times, and over ten times lower in 2.", "DFT refines only the potential's lowest saddle for a stage, unless that fails. "], "molecules": {"InCl3": {"spin": "singlet", "reacting_bonds": ["In–Cl 2.28 Å, order 1.06"], "charges_e": ["In +0.67"], "dipole_D": 0.01, "symmetry_number": 6}, "AlI3": {"spin": "singlet", "reacting_bonds": ["Al–I 2.43 Å, order 1.29"], "charges_e": ["Al +0.35"], "dipole_D": 0.01, "symmetry_number": 6}, "InCl2I": {"spin": "singlet", "reacting_bonds": ["In–I 2.58 Å, order 1.14"], "charges_e": ["In +0.58"], "dipole_D": 1.42, "symmetry_number": 2}, "AlClI2": {"spin": "singlet", "reacting_bonds": ["Al–Cl 2.07 Å, order 1.26"], "charges_e": ["Al +0.41"], "dipole_D": 0.55, "symmetry_number": 2}}, "reaction_enthalpy_at_298_K_kJ_mol": {"ωB97M-V": -41.2, "PW6B95-D3(BJ)": -40.5, "PBE0-D3(BJ)": -39.0, "r²SCAN-D4": -42.0, "CCSD(T)": -41.3, "range": "3.0 kJ/mol, 7% of their mean size", "signs": "agree"}, "of_which_zero_point_kJ_mol": 0.3, "reaction_entropy_at_298_K_J_mol_K": 18.5, "ωB97M-V_reaction_free_energy_at_1_bar_kJ_mol": {"100 °C": -48.1, "200 °C": -50.1, "300 °C": -52.1, "400 °C": -54.1}, "paths": [{"whole_spin": "singlet", "tries": 64, "path": "The lowest found. A lower one may exist.", "stages": [{"no_barrier": "On the potential the free reactants can fall together into an intermediate with both the old and the new bonds with no barrier. ωB97X-D3(BJ) single points at 22 places on that approach, from +1 to -176 kJ/mol over those molecules in their lowest spins, show none over 4 kJ/mol, though one between two of them wouldn't show, and that functional and basis tend to bind more than ωB97M-V does."}, {"no_barrier": "On the potential the free products can fall together into an intermediate with both the old and the new bonds with no barrier. ωB97X-D3(BJ) single points at 17 places on that approach, from +1 to -131 kJ/mol over those molecules in their lowest spins, show none over 4 kJ/mol, though one between two of them wouldn't show, and that functional and basis tend to bind more than ωB97M-V does."}], "lowest_complexes_found": [{"what": "the products' complex", "enthalpy_over_the_free_reactants_at_298_K_kJ_mol": {"ωB97M-V": -172.4, "PW6B95-D3(BJ)": -174.2, "PBE0-D3(BJ)": -173.6, "r²SCAN-D4": -170.0, "range": "4.2 kJ/mol, 2% of their mean size", "signs": "agree"}, "entropy_at_298_K_J_mol_K": -162.4, "parting": ["In–Cl 4.24 Å, order 0.00", "Al–I 4.77 Å, order 0.00"], "forming": ["In–I 2.58 Å, order 1.15", "Al–Cl 2.09 Å, order 1.25"], "other_bonds_between_the_two": ["In–I 2.74 Å, order 0.65", "Cl–Al 2.23 Å, order 0.81"], "charge_on_the_first_reactants_atoms_e": -0.09}, {"what": "an intermediate with both the old and the new bonds", "enthalpy_over_the_free_reactants_at_298_K_kJ_mol": {"ωB97M-V": -129.3, "PW6B95-D3(BJ)": -131.4, "PBE0-D3(BJ)": -132.2, "r²SCAN-D4": -125.6, "range": "6.6 kJ/mol, 5% of their mean size", "signs": "agree"}, "entropy_at_298_K_J_mol_K": -161.9, "parting": ["In–Cl 2.52 Å, order 0.47", "Al–I 2.63 Å, order 0.71"], "forming": ["In–I 2.72 Å, order 0.67", "Al–Cl 2.24 Å, order 0.79"], "charge_on_the_first_reactants_atoms_e": -0.04}]}], "rates": {"no_saddle": "The methods enter only by the reaction's free energy, so their agreement says nothing of the rate's error.", "°C": [100, 200, 300, 400], "log10_rate_constant_cm3_per_molecule_and_s": {"hard spheres": [-9.7, -9.7, -9.6, -9.6]}, "ωB97M-V_log10_chance_per_collision": [0.0, 0.0, 0.0, 0.0], "ωB97M-V_limited_at_300_°C_by": "the reactants' meeting, so this is only a ceiling, and the need to line up can make the real rate far lower"}, "doubts": ["Some of these results are doubtful; see the notes after them."], "notes_on_the_results": {"doubts": ["At 100 °C and 1 bar a complex's free energy in ωB97M-V is 63 kJ/mol under both the free reactants' and the products'. So once collisions have cooled it the pair can be held there, and the products may come far more slowly than this rate, which counts only free reactants."]}, "run_times": ["search over shapes, conformers and spins, with the learned potential OrbMol-v2, 4 runs (4 atoms): 13 to 14 s each on 4 vCPUs (AMD EPYC).", "ωB97X-D3(BJ) relaxations and vibrations, and single points in four functionals, in PySCF, 4 runs (4 atoms): 74 to 127 s each on 8 vCPUs (AMD EPYC).", "search for a reaction's path, with the learned potential OrbMol-v2 (8 atoms): 155 s on 16 vCPUs (AMD EPYC).", "ωB97X-D3(BJ) single points along a path, in PySCF, 2 runs (8 atoms): 477 to 493 s each on 16 vCPUs (AMD EPYC, Intel Xeon).", "ωB97X-D3(BJ) relaxation of a complex, its vibrations, and single points in four functionals, in PySCF, 2 runs (8 atoms): 995 to 1,041 s each on 16 vCPUs (AMD EPYC).", "CCSD(T) in a triple-zeta basis, and MP2 in that and a quadruple-zeta one, in PySCF, 4 runs (4 atoms): 119 to 289 s each on 8 vCPUs (AMD EPYC)."]}